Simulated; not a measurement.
{"formula": "Ra2SrTeO6", "space_group": "Fm-3m", "property": "effective masses", "method": {"name": "r²SCAN without spin–orbit coupling or phonons, as the bare bands' conductivity masses, averaged over each edge's carriers at 300 K", "program": "The DFT code and BoltzTraP2 26.3.1"}, "notes": ["The distance to the next band is the least at one k-point, among the states within 0.1 eV of the edge.", "The remaining notes are on the crystal's structure and ground state.", "Nearly all the compounds of Ra from which the hull is built are copies of like elements' compounds, so a missing competing phase is likelier than usual.", "The gap in r²SCAN is typically 20 to 30% too narrow, by our tests."], "caution": "Some of these results are doubtful; see the notes after them.", "structure": {"cell": {"a": 8.694}, "sites": [["Ra", "8c", 0.25, 0.25, 0.25], ["Sr", "4a", 0, 0, 0], ["Te", "4b", 0.5, 0.5, 0.5], ["O", "24e", 0.2772, 0, 0]], "relaxed_in": "r²SCAN", "starting_structure": "a guess, made by putting other elements into another crystal's structure, with its cell estimated from like compounds, by learned potentials and a fit to DFT's volumes"}, "values": {"electron_mass_mₑ": 0.39, "electron_density_of_states_mass_mₑ": 0.38, "effective_density_of_conduction_states_at_300_K_per_cm3": 5.9e+18, "conduction_bottom_at": "Γ", "distance_to_the_next_conduction_band_eV": 1.55, "hole_mass_mₑ": 3.0, "hole_density_of_states_mass_mₑ": 12, "effective_density_of_valence_states_at_300_K_per_cm3": 1e+21, "valence_top_at": "Γ", "distance_to_the_next_valence_band_eV": 0.0}, "ground_state": {"method": "r²SCAN", "program": "dft", "energy_above_hull_meV_per_atom": 0, "magnetic_order": "none"}, "notes_on_the_results": {"notes": ["Three bands meet at the valence top, to within 5 meV.", "The remaining notes are on the crystal's structure and ground state.", "The crystal's relaxation began in space group R-3 with 10 atoms in the primitive cell, and ended within 0.03 Å of the higher symmetry of space group Fm-3m."], "on_the_method": {"known_error": "We have no test on bands as narrow as its holes', whose masses depend strongly on the functional, and whose real carriers often hop as small polarons, while in our tests the electrons' masses of 12 semiconductors were 8% off HSE06's."}}, "run_times": {"this_property": ["r²SCAN single point with band energies, 3 runs (10 atoms, 4×4×4 k-mesh): from 6 s (bands at 20 k-points) to 17 s (bands at 108 k-points) on 4 vCPUs (Intel Xeon), summing to 29 s.", "r²SCAN single point with band energies, 3 runs (10 atoms, 4×4×4 k-mesh): from 11 s to 17 s (both of those: bands at 320 k-points) on 16 vCPUs, summing to 42 s.", "BoltzTraP2, band interpolation and Boltzmann transport (10 atoms, 4 bands, 284 irreducible k-points): 14 s on 4 vCPUs (Intel Xeon).", "Together these used 14 vCPU-minutes."]}}